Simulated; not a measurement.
{"formula": "BeS", "space_group": "P6_3mc", "property": "orbital make-up of the electronic states", "method": {"name": "r²SCAN, with Löwdin's projections of the states", "program": "our DFT code", "known_error": "In our tests on 61 crystals, our DFT code and VASP agreed within 0.05 eV on a centre and 1 point on a share nine times in ten, but another choice of orbitals often changes a share by 10 to 60% of itself, and typically moves a centre by 0.1 eV, or by 0.3 for an early metal's d and 0.7 for a metal's p."}, "notes": ["Our DFT code projects the states on free atoms' orbitals, made orthogonal by Löwdin's method, and our own script averages over energy, so counts and shares are approximate.", "A shell's centre is the mean energy of the middle 80% of its filled states, over all its element's atoms, and its marks are the means around their 10% and 90% points. Its count includes its share of the bonds, so a formally empty shell has one too.", "Energies are from the valence-band top, and states are counted down to −17 eV. A shell may have gaps between its marks, so its centre is a mean and needn't be a level. Weight in a distant band can pull a mark far out, and the centre too.", "The shares of the highest filled and the lowest empty state are means over any states that are degenerate with them. Those within 0.3 eV can differ, since a flatter band nearby can outweigh that state.", "The remaining notes are on the crystal's structure and ground state.", "The gap in r²SCAN is typically 20 to 30% too narrow, by our tests."], "caution": "Some of these results are doubtful; see the notes after them.", "structure": {"cell": {"a": 3.442, "c": 56.259}, "sites": [["Be", "2a", 0, 0, 0], ["Be", "2a", 0, 0, 0.1499], ["Be", "2a", 0, 0, 0.2999], ["Be", "2b", "1/3", "2/3", 0.05], ["Be", "2b", "1/3", "2/3", 0.1999], ["Be", "2b", "1/3", "2/3", 0.3498], ["Be", "2b", "1/3", "2/3", 0.45], ["Be", "2b", "1/3", "2/3", 0.6], ["Be", "2b", "1/3", "2/3", 0.7499], ["Be", "2b", "1/3", "2/3", 0.8999], ["S", "2a", 0, 0, 0.0375], ["S", "2a", 0, 0, 0.1874], ["S", "2a", 0, 0, 0.3373], ["S", "2b", "1/3", "2/3", 0.0875], ["S", "2b", "1/3", "2/3", 0.2374], ["S", "2b", "1/3", "2/3", 0.3873], ["S", "2b", "1/3", "2/3", 0.4875], ["S", "2b", "1/3", "2/3", 0.6374], ["S", "2b", "1/3", "2/3", 0.7874], ["S", "2b", "1/3", "2/3", 0.9375]], "relaxed_in": "r²SCAN", "starting_structure": "a guess, made by putting other elements into another crystal's structure, and relaxing or resizing it with learned potentials"}, "values": {"filled_shells": {"S 3p": {"electrons_per_atom": 4.5, "centre_eV": -2.74, "lower_mark_eV": -4.9, "upper_mark_eV": -0.9}}, "shares_within_0.3_eV_of_the_valence_band_top_percent": {"S 3p": 90, "the rest": 10}, "shares_within_0.3_eV_of_the_conduction_band_bottom_percent": {"S 3p": 2, "the rest": 98}, "shares_of_the_highest_filled_state_percent": {"S 3p": 93, "the rest": 7}, "shares_of_the_lowest_empty_state_percent": {"S 3p": 1, "the rest": 99}}, "ground_state": {"method": "r²SCAN", "program": "our DFT code", "energy_above_hull_meV_per_atom": 0, "magnetic_order": "none"}, "notes_on_the_results": {"notes": ["The rest of the states lies in shells that aren't named, such as most elements' outer s, or in no orbital, as between the atoms. At the conduction-band bottom it is so large that the named shells are a poor description."]}, "run_times": {"this_property": ["Our DFT code, r²SCAN single point with density of states (40 atoms, 243 k-points, 1,083-point k-mesh for the density of states): 90 s on 16 vCPUs (AMD EPYC)."]}}